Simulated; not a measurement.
{"material": "amorphous Si₉₂Sc₈ oxynitride with 40% N", "family": "silicate, aluminate and oxynitride glasses", "design": {"Al": 0, "Mg": 0, "Sr": 0, "La": 0, "Y": 0, "Sc": 8, "Ta": 0, "Ti": 0, "nitrogen": 40}, "nominal_atomic_percent": {"Si": 34.94, "Sc": 3.04, "O": 37.22, "N": 24.81}, "method": "One small cell of this glass, which a learned potential quenched from the melt. r²SCAN in the DFT code relaxed the atoms without spin, in a cell whose volume the potential had set, and HSE06 was run on the result. A gap lies between a cell's highest filled and lowest empty levels at Γ, so tail and defect states count. The formation energy is from the elements' crystals and O₂ and N₂ molecules, with no correction. The quench is many orders of magnitude faster than any real melt's, and the glass has no hydrogen or pores, so a deposited film may be denser or lighter. This composition may crystallise, unmix or lose nitrogen when it is really melted.", "check_against_measurements": "None of these values has been checked against measurements.", "atoms_in_the_cell": {"N": 20, "O": 29, "Sc": 2, "Si": 28}, "shows_crystalline_order": false, "formation_energy_ev_per_atom": -2.073, "r2scan_gap_ev": 3.245, "hse06_gap_ev": 4.225, "relaxation": {"converged": true, "steps": 5, "energy_change_ev": -0.187, "largest_force_left_ev_per_angstrom": 0.059}, "structure_from_the_learned_potential": {"cubic_cell_side_angstrom": 9.974, "positions_angstrom": {"N": [[4.238, 9.007, 5.679], [7.284, 5.965, 8.243], [0.303, 6.013, 8.532], [1.566, 8.751, 4.571], [9.356, 3.213, 5.782], [5.143, 0.576, 7.877], [0.476, 2.075, 0.643], [7.709, 8.52, 2.126], [5.992, 0.072, 3.678], [2.206, 3.99, 9.195], [0.46, 6.502, 5.709], [1.062, 1.627, 4.823], [2.088, 8.002, 7.291], [3.305, 0.525, 3.34], [9.738, 6.865, 3.039], [5.314, 2.356, 2.489], [7.91, 1.333, 1.903], [3.06, 2.848, 1.602], [6.587, 3.065, 6.985], [0.598, 0.41, 2.435]], "O": [[9.582, 3.132, 3.007], [1.506, 4.399, 4.222], [4.436, 0.5, 0.685], [4.82, 1.642, 5.437], [8.652, 6.826, 0.426], [7.289, 2.459, 4.335], [9.334, 9.676, 0.188], [9.088, 0.668, 6.733], [5.032, 5.388, 7.711], [5.237, 7.494, 2.746], [6.909, 9.058, 6.508], [1.024, 4.797, 1.103], [9.243, 8.176, 7.483], [2.176, 4.545, 6.631], [4.446, 5.186, 2.736], [5.424, 6.813, 0.313], [5.515, 4.442, 0.825], [7.152, 4.961, 5.632], [8.863, 8.667, 4.929], [2.568, 6.708, 9.899], [8.586, 4.227, 9.73], [5.088, 7.942, 8.108], [6.2, 2.237, 9.593], [6.751, 9.654, 9.874], [7.161, 5.844, 2.241], [1.311, 2.125, 7.476], [2.024, 9.719, 9.955], [3.041, 6.549, 5.141], [3.892, 2.849, 7.543]], "Sc": [[3.069, 8.34, 9.072], [7.24, 3.343, 0.746]], "Si": [[0.213, 1.783, 6.335], [5.723, 6.523, 8.72], [0.128, 7.663, 4.413], [0.564, 7.186, 7.3], [1.613, 0.307, 3.804], [1.815, 5.495, 5.391], [0.771, 0.353, 0.683], [4.475, 3.774, 1.946], [1.534, 5.518, 9.654], [8.52, 9.139, 6.433], [8.467, 6.91, 2.036], [7.943, 9.743, 0.967], [2.735, 8.085, 5.691], [6.333, 8.586, 2.992], [6.671, 1.578, 3.156], [9.597, 1.801, 2.119], [7.656, 3.368, 5.624], [5.604, 0.773, 9.507], [3.909, 1.392, 1.978], [0.442, 3.214, 4.399], [2.39, 3.361, 7.681], [6.492, 4.817, 7.16], [4.492, 0.313, 4.566], [5.56, 6.062, 1.813], [5.379, 9.119, 6.985], [8.714, 5.751, 9.199], [5.161, 2.073, 6.981], [1.653, 3.321, 0.687]]}}, "structure_relaxed_by_dft": {"cubic_cell_side_angstrom": 9.974, "positions_angstrom": {"N": [[4.228, 8.997, 5.691], [7.27, 5.962, 8.262], [0.314, 6.022, 8.558], [1.551, 8.746, 4.598], [9.343, 3.221, 5.772], [5.157, 0.584, 7.892], [0.471, 2.066, 0.639], [7.7, 8.505, 2.107], [5.987, 0.085, 3.675], [2.177, 3.956, 9.174], [0.459, 6.507, 5.712], [1.054, 1.629, 4.812], [2.092, 7.986, 7.316], [3.3, 0.533, 3.346], [9.743, 6.872, 3.022], [5.314, 2.378, 2.478], [7.912, 1.336, 1.91], [3.068, 2.831, 1.563], [6.537, 3.11, 6.936], [0.604, 0.402, 2.457]], "O": [[9.584, 3.135, 3.002], [1.499, 4.415, 4.197], [4.518, 0.475, 0.722], [4.851, 1.608, 5.44], [8.657, 6.825, 0.43], [7.262, 2.536, 4.299], [9.383, 9.641, 0.209], [9.059, 0.66, 6.697], [5.021, 5.429, 7.698], [5.267, 7.468, 2.805], [6.899, 9.034, 6.524], [1.071, 4.8, 1.114], [9.247, 8.176, 7.481], [2.136, 4.537, 6.624], [4.395, 5.197, 2.723], [5.412, 6.841, 0.334], [5.5, 4.477, 0.832], [7.214, 5.017, 5.663], [8.845, 8.646, 4.914], [2.623, 6.653, 9.885], [8.564, 4.241, 9.739], [5.058, 7.953, 8.129], [6.22, 2.259, 9.601], [6.82, 9.678, 9.834], [7.161, 5.806, 2.227], [1.283, 2.094, 7.461], [2.089, 9.727, 0.041], [3.041, 6.534, 5.145], [3.863, 2.83, 7.504]], "Sc": [[3.058, 8.308, 9.079], [7.222, 3.393, 0.777]], "Si": [[0.187, 1.775, 6.314], [5.72, 6.533, 8.74], [0.118, 7.647, 4.412], [0.565, 7.174, 7.309], [1.605, 0.296, 3.829], [1.805, 5.494, 5.378], [0.811, 0.342, 0.704], [4.46, 3.784, 1.93], [1.55, 5.491, 9.646], [8.517, 9.121, 6.414], [8.469, 6.886, 2.035], [7.981, 9.738, 0.978], [2.717, 8.063, 5.705], [6.31, 8.622, 2.937], [6.664, 1.601, 3.153], [9.606, 1.794, 2.13], [7.651, 3.411, 5.612], [5.653, 0.79, 9.517], [3.931, 1.387, 1.978], [0.445, 3.218, 4.395], [2.352, 3.336, 7.655], [6.475, 4.856, 7.148], [4.482, 0.295, 4.566], [5.554, 6.051, 1.825], [5.37, 9.116, 7.005], [8.713, 5.757, 9.2], [5.154, 2.077, 6.979], [1.644, 3.31, 0.674]]}}, "run_times": ["a learned potential's quench at 7 K/ps in LAMMPS, 4 melts to a run, 4 runs (400 to 403 atoms): 3,263 to 4,402 s each on 4 vCPUs (AMD EPYC, Intel Xeon).", "a learned potential's quench of 6 small cells in LAMMPS (79 atoms): 326 s on 4 vCPUs (AMD EPYC).", "r²SCAN relaxation, 6 runs (79 to 84 atoms): 19 to 74 s each on 16 vCPUs (Intel Xeon).", "r²SCAN single point, 6 runs (79 to 84 atoms): 7 to 24 s each on 16 vCPUs (Intel Xeon).", "HSE06 single point, 6 runs (79 to 84 atoms): 14 to 44 s each on 16 vCPUs (Intel Xeon)."]}